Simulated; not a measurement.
{"subject": "Diffusion of F along the Σ13 (431)[-111] symmetric tilt boundary of Mo (bcc)", "series": ["Solutes and the host's own atoms diffusing along the Σ13 (431)[-111] symmetric tilt boundary of Mo (bcc), in which the moving element changes", "Diffusion of F along grain boundaries of Mo (bcc), in which the boundary changes", "Diffusion of F along the Σ13 (431)[-111] symmetric tilt boundary of metals, in which the host changes"], "method": "Plane-wave PAW r²SCAN, at a cutoff of 570 eV, with no spin–orbit coupling, zero-point energy, tunnelling or entropy. The periodic cell has 160 sites and one defect, 10.3 Å from its images. Its size is fixed, as are the atoms at its second boundary, 12.6 Å away. The perfect crystal's cell has 128 sites, and meshes that are about as dense. A learned potential proposed the defect's forms and the hops between them, some of several atoms at once, within about 4.5 Å of the boundary. An optimiser of ours then relaxed on r²SCAN's forces the forms that might be lowest, and the forms and saddles of the lowest routes, aiming at 0.03 eV/Å, on 4 k-points and with a Gaussian smearing of 0.25 eV. Those runs had no spin. Hops in which atoms pass from site to site in a ring round the cell were left out. Each relaxed hop was traced from end to end, in steps that move no atom by more than about 1 Å, so a short one may have no points but its ends and its top. No frequencies were calculated. Each energy is a single point on 24 k-points, with a search for lower electronic states, extrapolated from a smearing of 0.15 eV. There the program solves a few k-points and interpolates to the rest, and the search's trials take a coarser mesh. The other methods are such single points on r²SCAN's deciding structures, on 24 k-points, scaled to their own volume of Mo: PBEsol (510 eV, lengths × 0.9932) and RPBE (510 eV, lengths × 1.008). Lengths, charges and moments are r²SCAN's. A route is a chain of hops that carries F on without end, at least partly along the named direction, and its migration barrier is its highest point over that defect's lowest form. A guest and its vacancy or extra atom travel together, within about half the cell's width, so routes on which they part are left out. Each activation energy counts from the lowest state in its own cell, so where the boundary binds the mover it can have a higher one than the crystal and still carry more. An activation energy adds the cost of forming that defect from the lowest state of F in the same cell, with the host's atoms taken from or given to the perfect crystal.", "known_errors": "In random cases without a gap, a second search, twice as hard and on another potential, changed the easiest direction's value by 0.03 eV on average (2% of the mean value), and by over 0.1 eV in 4 of 32, and the other direction's by 0.02 eV on average (1% of the mean value), and by over 0.1 eV in 3 of 32. In tests, mostly of metals' grain boundaries, a new search in a cell of about twice the area changed the easiest direction's value by 0.15 eV on average (8% of the mean value), and by over 0.1 eV in 7 of 12, and the other direction's by 0.13 eV on average (6% of the mean value), and by over 0.1 eV in 3 of 11. One ordered boundary or interface at 0 K isn't a real one, which is more disordered and has many routes.", "lab_check": "This sort missed its lab check, of activation energies in metals. Differences between guests in one metal were off by 0.41 eV, or 148% of their measured size. Differences between metals' self-diffusion were off by 0.50 eV, or 54% of their measured size. Most guests' measurements are of the triple product, which includes segregation, and were compared with the route's top over the guest in the perfect crystal. The median of three of our higher-energy boundaries stood for a polycrystal. Each was taken in its easiest direction, though a real polycrystal needs the harder ones too.", "clean_boundary": {"method": "r²SCAN", "crystal": "bcc", "sigma": 13, "disorientation_deg": 27.8, "energy_J_m2": 1.931, "excess_volume_A": 0.25, "work_of_separation_J_m2": 4.53, "roomiest_hole_radius_A": 2.06, "roomiest_hole_radius_in_the_bulk_A": 1.76, "repeat_in_coincidence_cells": 1, "found_by": "A search of 2,399 trials on interatomic potentials, ranked by the learned PET-MAD, varied the grains' slide, the boundary's number of atoms and its repeat, at the crystal's composition. r²SCAN relaxed the lowest candidates, and this is the lowest of those that ended soundly, or the simplest that ties with it."}, "in_the_perfect_crystal": [{"defect": "F on a site", "searched": {"PET-MAD": {"starts": 5, "forms": 1}, "r²SCAN": {"forms": 1}}, "forms": [{"form": "A", "F": {"neighbours_A": {"Mo": [2.16, 2.32, 2.32, 2.33, 2.33]}, "next_atom_beyond_those_A": 3.35, "Voronoi_volume_A3": 14.7, "from_the_nearest_Mo_site_A": 1.08, "Bader_charge_e": -0.79}, "over_the_lowest_form_eV": {"r²SCAN": 0.0}}], "lowest_form_over_the_lowest_state_of_F_here_eV": {"r²SCAN": 0.0, "PBEsol": 0.0, "RPBE": 0.0}}, {"defect": "F in place of Mo, with one Mo vacancy", "not_calculated": "The learned potential put this defect's forms, and any routes that it found, over 1 eV above another's."}, {"defect": "F as an interstitial", "searched": {"PET-MAD": {"starts": 18, "forms": 1, "paths": 12}, "r²SCAN": {"forms": 1, "paths": 4}}, "forms": [{"form": "A", "F": {"neighbours_A": {"Mo": [2.03, 2.03, 2.03, 2.04]}, "next_atom_beyond_those_A": 2.9, "Voronoi_volume_A3": 11.0, "Bader_charge_e": -0.82}, "over_the_lowest_form_eV": {"r²SCAN": 0.0}}], "lowest_form_over_the_lowest_state_of_F_here_eV": {"r²SCAN": 0.35, "PBEsol": 0.41, "RPBE": 0.51}, "main_hops": [{"hop": 1, "between_forms": ["A", "A"], "atoms_that_move_A": [["F", 1.58]], "F_at_the_top": {"neighbours_A": {"Mo": [1.99, 1.99, 2.07, 2.35, 2.36]}, "next_atom_beyond_those_A": 2.78, "Voronoi_volume_A3": 11.0, "Bader_charge_e": -0.83}, "top_over_its_two_ends_eV": {"r²SCAN": [0.22, 0.22]}, "top_over_the_lowest_form_eV": {"r²SCAN": 0.22}}], "lowest_route_in_any_direction": {"hops_in_a_repeat": 2, "repeat_A": 3.15, "highest_hop": 1, "migration_barrier_eV": {"r²SCAN": 0.22, "PBEsol": 0.24, "RPBE": 0.21}}}], "at_the_boundary": [{"defect": "F on a site", "searched": {"PET-MAD": {"starts": 23, "forms": 8}, "r²SCAN": {"forms": 2}}, "forms": [{"form": "A", "F": {"height_A": 0.41, "neighbours_A": {"Mo": [2.21, 2.21, 2.22, 2.26, 2.61]}, "next_atom_beyond_those_A": 3.44, "Voronoi_volume_A3": 15.0, "from_the_nearest_Mo_site_A": 1.37, "Bader_charge_e": -0.81}, "over_the_lowest_form_eV": {"r²SCAN": 0.0}}], "lowest_form_over_the_lowest_state_of_F_here_eV": {"r²SCAN": 0.46, "PBEsol": 0.47, "RPBE": 0.4}}, {"defect": "F in place of Mo, with one Mo vacancy", "not_calculated": "The learned potential put this defect's forms, and any routes that it found, over 1 eV above another's."}, {"defect": "F as an interstitial", "searched": {"PET-MAD": {"starts": 107, "forms": 20, "paths": 111}, "r²SCAN": {"forms": 6, "paths": 9, "further_tops_looked_at": 7}}, "forms": [{"form": "A", "F": {"height_A": 0.54, "neighbours_A": {"Mo": [2.14, 2.18, 2.25, 2.38, 2.48, 2.57]}, "next_atom_beyond_those_A": 2.86, "Voronoi_volume_A3": 12.7, "Bader_charge_e": -0.82}, "over_the_lowest_form_eV": {"r²SCAN": 0.0}}, {"form": "B", "F": {"height_A": 0.72, "neighbours_A": {"Mo": [2.14, 2.17, 2.18, 2.24, 2.31]}, "next_atom_beyond_those_A": 3.08, "Voronoi_volume_A3": 12.8, "Bader_charge_e": -0.82}, "over_the_lowest_form_eV": {"r²SCAN": 0.08}}, {"form": "C", "F": {"height_A": 0.72, "neighbours_A": {"Mo": [2.14, 2.18, 2.18, 2.24, 2.31]}, "next_atom_beyond_those_A": 3.08, "Voronoi_volume_A3": 12.9, "Bader_charge_e": -0.82}, "over_the_lowest_form_eV": {"r²SCAN": 0.08}}, {"form": "D", "F": {"height_A": 1.66, "neighbours_A": {"Mo": [2.12, 2.15, 2.16, 2.19]}, "next_atom_beyond_those_A": 2.8, "Voronoi_volume_A3": 12.8, "Bader_charge_e": -0.81}, "host_atoms_well_off_their_sites": 1, "over_the_lowest_form_eV": {"r²SCAN": 0.57}}, {"form": "E", "F": {"height_A": 1.37, "neighbours_A": {"Mo": [2.1, 2.17, 2.21, 2.29, 2.52]}, "next_atom_beyond_those_A": 2.9, "Voronoi_volume_A3": 12.7, "Bader_charge_e": -0.82}, "host_atoms_well_off_their_sites": 1, "over_the_lowest_form_eV": {"r²SCAN": 0.73}}, {"form": "F", "F": {"height_A": 0.81, "neighbours_A": {"Mo": [2.06, 2.12, 2.14, 2.2, 2.34]}, "next_atom_beyond_those_A": 2.91, "Voronoi_volume_A3": 12.1, "Bader_charge_e": -0.83}, "over_the_lowest_form_eV": {"r²SCAN": 1.5}}], "lowest_form_over_the_lowest_state_of_F_here_eV": {"r²SCAN": 0.0, "PBEsol": 0.0, "RPBE": 0.0}, "main_hops": [{"hop": 1, "between_forms": ["B", "A"], "atoms_that_move_A": [["F", 1.07]], "F_at_the_top": {"height_A": 0.64, "neighbours_A": {"Mo": [2.11, 2.14, 2.14, 2.3]}, "next_atom_beyond_those_A": 2.7, "Voronoi_volume_A3": 13.1, "Bader_charge_e": -0.82}, "top_over_its_two_ends_eV": {"r²SCAN": [0.06, 0.14]}, "top_over_the_lowest_form_eV": {"r²SCAN": 0.14}}, {"hop": 2, "between_forms": ["B", "A"], "atoms_that_move_A": [["F", 1.92]], "F_at_the_top": {"height_A": 0.18, "neighbours_A": {"Mo": [2.1, 2.14, 2.16, 2.22]}, "next_atom_beyond_those_A": 2.79, "Voronoi_volume_A3": 12.8, "Bader_charge_e": -0.82}, "top_over_its_two_ends_eV": {"r²SCAN": [0.61, 0.7]}, "top_over_the_lowest_form_eV": {"r²SCAN": 0.7}}, {"hop": 3, "between_forms": ["D", "E"], "atoms_that_move_A": [["F", 0.83]], "F_at_the_top": {"height_A": 1.37, "neighbours_A": {"Mo": [2.1, 2.17, 2.21, 2.29, 2.52]}, "next_atom_beyond_those_A": 2.9, "Voronoi_volume_A3": 12.7, "Bader_charge_e": -0.82}, "top": "Its higher end, as no barrier was found between the two.", "top_over_its_two_ends_eV": {"r²SCAN": [0.16, 0.0]}, "top_over_the_lowest_form_eV": {"r²SCAN": 0.73}}, {"hop": 4, "between_forms": ["A", "D"], "atoms_that_move_A": [["F", 2.2], ["Mo", 1.07]], "F_at_the_top": {"height_A": 0.81, "neighbours_A": {"Mo": [2.04, 2.09, 2.1, 2.35]}, "next_atom_beyond_those_A": 2.75, "Voronoi_volume_A3": 13.1, "Bader_charge_e": -0.82}, "top_over_its_two_ends_eV": {"r²SCAN": [1.22, 0.66]}, "top_over_the_lowest_form_eV": {"r²SCAN": 1.22}}, {"hop": 5, "between_forms": ["F", "E"], "atoms_that_move_A": [["F", 1.51]], "F_at_the_top": {"height_A": 1.03, "neighbours_A": {"Mo": [2.09, 2.14, 2.18, 2.25, 2.46, 2.65]}, "next_atom_beyond_those_A": 2.97, "Voronoi_volume_A3": 12.2, "Bader_charge_e": -0.83}, "top_over_its_two_ends_eV": {"r²SCAN": [0.04, 0.81]}, "top_over_the_lowest_form_eV": {"r²SCAN": 1.54}}, {"hop": 6, "between_forms": ["C", "F"], "atoms_that_move_A": [["F", 2.2]], "F_at_the_top": {"height_A": 0.6, "neighbours_A": {"Mo": [1.98, 2.02, 2.15, 2.2, 2.53]}, "next_atom_beyond_those_A": 3.0, "Voronoi_volume_A3": 12.2, "Bader_charge_e": -0.83}, "top_over_its_two_ends_eV": {"r²SCAN": [1.61, 0.2]}, "top_over_the_lowest_form_eV": {"r²SCAN": 1.69}}], "lowest_route_along_[-111]": {"hops_in_a_repeat": 2, "repeat_A": {"[-111]": 2.73, "[2-57]": 0.0}, "highest_hop": 2, "migration_barrier_eV": {"r²SCAN": 0.7, "PBEsol": 0.65, "RPBE": 0.62}}, "lowest_route_along_[2-57]": {"hops_in_a_repeat": 10, "repeat_A": {"[-111]": 0.91, "[2-57]": 9.28}, "highest_hop": 6, "migration_barrier_eV": {"r²SCAN": 1.69, "PBEsol": 1.81, "RPBE": 1.65}}}], "result": {"in the perfect crystal": {"carried_in_r²SCAN_by": "F as an interstitial", "activation_energy_eV": {"r²SCAN": 0.57, "PBEsol": 0.65, "RPBE": 0.71}}, "along [-111]": {"carried_in_r²SCAN_by": "F as an interstitial", "activation_energy_eV": {"r²SCAN": 0.7, "PBEsol": 0.65, "RPBE": 0.62}}, "along [2-57]": {"carried_in_r²SCAN_by": "F as an interstitial", "activation_energy_eV": {"r²SCAN": 1.69, "PBEsol": 1.81, "RPBE": 1.65}}, "segregation_energy_eV_negative_if_bound": {"r²SCAN": -2.41, "PBEsol": -2.28, "RPBE": -2.11}, "easiest_top_over_the_lowest_state_in_the_perfect_crystal_eV": {"r²SCAN": -1.72, "PBEsol": -1.63, "RPBE": -1.49}, "easiest_direction_less_the_perfect_crystal_eV": {"r²SCAN": 0.13, "PBEsol": 0.0, "RPBE": -0.09}, "agreement": "The methods disagree on the sign. In RPBE the activation energy is lower along the boundary. In r²SCAN the activation energy is higher along the boundary. In PBEsol the difference is within 0.05 eV of zero. They span 0.22 eV, or 169% of the largest.", "with_the_segregation_energy_counted": {"about": "That difference plus the segregation energy is the change in the activation energy of the flux of F, while it's dilute and in equilibrium with the perfect crystal. A strongly bound one soon fills its sites, and then gains less.", "easiest_direction_less_the_perfect_crystal_eV": {"r²SCAN": -2.29, "PBEsol": -2.28, "RPBE": -2.2}, "agreement": "The methods agree on the sign. In r²SCAN, PBEsol and RPBE that flux has a lower activation energy along the boundary. They span 0.09 eV, or 4% of the largest."}, "log10_rates": {"about": "The common logarithm of (kT/h) exp(−E/kT), per second, with that activation energy as E. The prefactor is assumed, and entropies and correlation are left out, so it may be off by a few powers of ten.", "at_100_C": {"easiest direction": {"r²SCAN": 3.4, "PBEsol": 4.1, "RPBE": 4.5, "spread": 1.1}, "perfect crystal": {"r²SCAN": 5.2, "PBEsol": 4.1, "RPBE": 3.3, "spread": 1.9}}, "at_400_C": {"easiest direction": {"r²SCAN": 7.9, "PBEsol": 8.3, "RPBE": 8.5, "spread": 0.6}, "perfect crystal": {"r²SCAN": 8.9, "PBEsol": 8.3, "RPBE": 7.8, "spread": 1.1}}}}, "structures": {"of": "F as an interstitial, at the boundary, relaxed in r²SCAN", "cell_A": [[10.9146, 0.0, 0.0], [-4.5478, 9.2756, 0.0], [0.0, 0.0, 25.2111]], "boundary_at_z_A": 12.61, "symbols": "Mo Mo Mo Mo Mo Mo Mo Mo Mo Mo Mo Mo Mo Mo Mo Mo Mo Mo Mo Mo Mo Mo Mo Mo Mo Mo Mo Mo Mo Mo Mo Mo Mo Mo Mo Mo Mo Mo Mo Mo Mo Mo Mo Mo Mo Mo Mo Mo Mo Mo Mo Mo Mo Mo Mo Mo Mo Mo Mo Mo Mo Mo Mo Mo Mo Mo Mo Mo Mo Mo Mo Mo Mo Mo Mo Mo Mo Mo Mo Mo Mo Mo Mo Mo Mo Mo Mo Mo Mo Mo Mo Mo Mo Mo Mo Mo Mo Mo Mo Mo Mo Mo Mo Mo Mo Mo Mo Mo Mo Mo Mo Mo Mo Mo Mo Mo Mo Mo Mo Mo Mo Mo Mo Mo Mo Mo Mo Mo Mo Mo Mo Mo Mo Mo Mo Mo Mo Mo Mo Mo Mo Mo Mo Mo Mo Mo Mo Mo Mo Mo Mo Mo Mo Mo Mo Mo Mo Mo Mo Mo F", "lowest_form_A": [[1.45, 1.66, 0.62], [0.68, 4.21, 0.9], [2.59, 6.84, 1.72], [2.14, 2.2, 23.5], [1.14, 8.85, 24.31], [1.9, 6.3, 24.59], [4.18, 1.66, 0.62], [3.41, 4.21, 0.9], [5.32, 6.84, 1.72], [4.87, 2.2, 23.5], [3.86, 8.85, 24.31], [4.63, 6.3, 24.59], [6.9, 1.66, 0.62], [6.14, 4.21, 0.9], [8.05, 6.84, 1.72], [7.6, 2.2, 23.5], [6.59, 8.85, 24.31], [7.36, 6.3, 24.59], [9.63, 1.66, 0.62], [8.87, 4.21, 0.9], [10.78, 6.84, 1.72], [10.32, 2.2, 23.5], [9.32, 8.85, 24.31], [10.09, 6.3, 24.59], [1.57, 9.24, 2.32], [2.46, 2.51, 2.94], [1.6, 4.97, 3.45], [3.4, 7.47, 4.15], [1.58, 0.7, 4.76], [0.65, 3.2, 5.36], [2.5, 5.68, 5.96], [1.58, 8.19, 6.61], [2.5, 1.4, 7.21], [1.58, 3.9, 7.82], [0.68, 6.4, 8.44], [2.47, 8.9, 9.13], [0.68, 2.1, 9.64], [2.5, 4.63, 10.29], [1.48, 7.05, 10.89], [2.58, 0.35, 11.45], [1.75, 3.0, 11.96], [2.18, 7.62, 13.22], [2.94, 5.08, 13.49], [1.02, 2.58, 14.41], [2.11, 0.02, 15.06], [1.16, 6.77, 15.56], [2.02, 4.33, 16.09], [0.21, 1.82, 16.8], [2.05, 8.58, 17.39], [2.97, 6.08, 17.99], [1.12, 3.59, 18.59], [2.06, 1.07, 19.26], [1.12, 7.86, 19.85], [2.04, 5.36, 20.45], [2.95, 2.85, 21.06], [1.15, 0.34, 21.76], [2.92, 7.16, 22.27], [1.11, 4.61, 22.89], [4.29, 9.24, 2.32], [5.19, 2.51, 2.94], [4.33, 4.97, 3.45], [6.13, 7.47, 4.15], [4.3, 0.7, 4.76], [3.38, 3.2, 5.36], [5.23, 5.68, 5.96], [4.29, 8.19, 6.62], [5.24, 1.4, 7.21], [4.3, 3.91, 7.82], [3.4, 6.41, 8.43], [5.19, 8.9, 9.13], [3.42, 2.09, 9.63], [5.23, 4.63, 10.28], [4.19, 7.01, 10.89], [5.17, 0.38, 11.66], [4.44, 2.93, 12.0], [4.91, 7.62, 13.23], [5.67, 5.08, 13.49], [3.78, 2.5, 14.38], [4.79, 0.05, 14.95], [3.89, 6.76, 15.55], [4.75, 4.31, 16.07], [2.95, 1.81, 16.8], [4.78, 8.58, 17.39], [5.7, 6.08, 17.99], [3.85, 3.59, 18.59], [4.79, 1.07, 19.26], [3.84, 7.86, 19.85], [4.76, 5.35, 20.45], [5.68, 2.85, 21.06], [3.88, 0.34, 21.76], [5.65, 7.16, 22.28], [3.84, 4.61, 22.89], [7.02, 9.24, 2.32], [7.92, 2.51, 2.94], [7.06, 4.97, 3.45], [8.86, 7.47, 4.15], [7.04, 0.7, 4.76], [6.11, 3.2, 5.36], [7.96, 5.68, 5.96], [7.02, 8.19, 6.62], [7.96, 1.4, 7.22], [7.03, 3.91, 7.82], [6.12, 6.4, 8.44], [7.93, 8.9, 9.11], [6.15, 2.09, 9.65], [7.96, 4.63, 10.28], [6.93, 7.02, 10.88], [7.94, 0.39, 11.66], [7.17, 2.94, 11.99], [7.64, 7.55, 13.23], [8.4, 5.1, 13.48], [6.5, 2.45, 14.34], [7.51, 0.04, 14.95], [6.62, 6.76, 15.56], [7.47, 4.31, 16.07], [5.68, 1.8, 16.79], [7.51, 8.58, 17.4], [8.42, 6.08, 18.0], [6.58, 3.59, 18.59], [7.51, 1.07, 19.26], [6.57, 7.86, 19.85], [7.49, 5.36, 20.45], [8.41, 2.85, 21.06], [6.61, 0.34, 21.76], [8.38, 7.16, 22.28], [6.57, 4.61, 22.89], [9.75, 9.24, 2.32], [10.65, 2.51, 2.94], [9.79, 4.97, 3.45], [11.59, 7.47, 4.15], [9.76, 0.7, 4.76], [8.84, 3.2, 5.37], [10.69, 5.68, 5.96], [9.75, 8.19, 6.62], [10.68, 1.4, 7.21], [9.76, 3.91, 7.82], [8.85, 6.4, 8.43], [10.68, 8.89, 9.07], [8.87, 2.11, 9.63], [10.69, 4.64, 10.28], [9.67, 7.04, 10.88], [10.53, 0.32, 11.57], [9.9, 2.94, 12.0], [10.36, 7.62, 13.23], [11.12, 5.08, 13.52], [9.21, 2.45, 14.34], [10.21, 0.04, 15.01], [9.35, 6.77, 15.57], [10.19, 4.33, 16.09], [8.4, 1.82, 16.79], [10.25, 8.57, 17.41], [11.15, 6.08, 18.0], [9.3, 3.59, 18.59], [10.24, 1.07, 19.26], [9.3, 7.86, 19.85], [10.22, 5.36, 20.45], [11.14, 2.85, 21.06], [9.34, 0.34, 21.76], [11.1, 7.16, 22.28], [9.3, 4.61, 22.89], [1.35, 0.74, 13.15]], "top_of_the_easiest_route_A": [[1.45, 1.66, 0.62], [0.68, 4.21, 0.9], [2.59, 6.84, 1.72], [2.14, 2.2, 23.5], [1.14, 8.85, 24.31], [1.9, 6.3, 24.59], [4.18, 1.66, 0.62], [3.41, 4.21, 0.9], [5.32, 6.84, 1.72], [4.87, 2.2, 23.5], [3.86, 8.85, 24.31], [4.63, 6.3, 24.59], [6.9, 1.66, 0.62], [6.14, 4.21, 0.9], [8.05, 6.84, 1.72], [7.6, 2.2, 23.5], [6.59, 8.85, 24.31], [7.36, 6.3, 24.59], [9.63, 1.66, 0.62], [8.87, 4.21, 0.9], [10.78, 6.84, 1.72], [10.32, 2.2, 23.5], [9.32, 8.85, 24.31], [10.09, 6.3, 24.59], [1.56, 9.24, 2.32], [2.46, 2.51, 2.94], [1.6, 4.96, 3.45], [3.4, 7.46, 4.15], [1.57, 0.69, 4.76], [0.64, 3.19, 5.36], [2.49, 5.67, 5.95], [1.55, 8.17, 6.61], [2.49, 1.39, 7.21], [1.56, 3.89, 7.81], [0.65, 6.38, 8.42], [2.44, 8.85, 9.07], [0.68, 2.08, 9.64], [2.5, 4.62, 10.26], [1.44, 6.98, 10.89], [2.44, 0.38, 11.66], [1.72, 2.94, 11.99], [2.2, 7.64, 13.23], [2.96, 5.09, 13.48], [1.06, 2.47, 14.37], [2.09, 0.06, 14.96], [1.18, 6.79, 15.55], [2.04, 4.34, 16.07], [0.25, 1.83, 16.82], [2.07, 8.6, 17.38], [2.98, 6.09, 17.99], [1.14, 3.6, 18.6], [2.07, 1.08, 19.26], [1.12, 7.87, 19.85], [2.04, 5.36, 20.45], [2.96, 2.86, 21.06], [1.16, 0.35, 21.76], [2.92, 7.17, 22.28], [1.11, 4.61, 22.89], [4.29, 9.24, 2.32], [5.18, 2.51, 2.94], [4.33, 4.96, 3.44], [6.13, 7.46, 4.15], [4.3, 0.69, 4.76], [3.37, 3.19, 5.36], [5.22, 5.67, 5.96], [4.29, 8.17, 6.61], [5.21, 1.39, 7.21], [4.3, 3.89, 7.81], [3.38, 6.38, 8.42], [5.2, 8.88, 9.1], [3.41, 2.08, 9.64], [5.22, 4.62, 10.26], [4.2, 7.0, 10.88], [5.16, 0.34, 11.63], [4.44, 2.93, 11.98], [4.93, 7.66, 13.22], [5.68, 5.12, 13.46], [3.77, 2.47, 14.34], [4.82, 0.06, 14.94], [3.9, 6.78, 15.55], [4.75, 4.34, 16.08], [2.97, 1.82, 16.79], [4.8, 8.59, 17.4], [5.7, 6.09, 17.99], [3.86, 3.6, 18.59], [4.79, 1.08, 19.26], [3.85, 7.87, 19.84], [4.77, 5.37, 20.45], [5.68, 2.86, 21.06], [3.89, 0.35, 21.76], [5.65, 7.17, 22.28], [3.84, 4.61, 22.89], [7.02, 9.24, 2.32], [7.91, 2.51, 2.94], [7.06, 4.96, 3.45], [8.85, 7.46, 4.15], [7.03, 0.69, 4.76], [6.1, 3.19, 5.36], [7.95, 5.67, 5.96], [7.02, 8.18, 6.62], [7.94, 1.38, 7.2], [7.03, 3.89, 7.82], [6.12, 6.38, 8.44], [7.92, 8.88, 9.11], [6.13, 2.08, 9.64], [7.94, 4.59, 10.32], [6.93, 7.02, 10.89], [7.79, 0.12, 11.43], [7.09, 2.9, 11.96], [7.64, 7.64, 13.23], [8.4, 5.1, 13.49], [6.44, 2.53, 14.41], [7.54, 0.07, 15.0], [6.63, 6.79, 15.56], [7.47, 4.35, 16.09], [5.68, 1.83, 16.8], [7.52, 8.59, 17.4], [8.44, 6.1, 18.0], [6.58, 3.61, 18.6], [7.52, 1.08, 19.26], [6.58, 7.87, 19.85], [7.5, 5.37, 20.45], [8.41, 2.86, 21.07], [6.62, 0.35, 21.76], [8.38, 7.16, 22.28], [6.57, 4.61, 22.89], [9.75, 9.24, 2.32], [10.64, 2.51, 2.94], [9.78, 4.96, 3.45], [11.58, 7.46, 4.15], [9.76, 0.69, 4.76], [8.83, 3.19, 5.36], [10.67, 5.67, 5.96], [9.74, 8.18, 6.62], [10.68, 1.39, 7.21], [9.74, 3.89, 7.82], [8.84, 6.38, 8.44], [10.63, 8.88, 9.13], [8.87, 2.07, 9.63], [10.68, 4.61, 10.27], [9.65, 7.02, 10.9], [10.73, 0.35, 11.57], [10.02, 3.01, 12.03], [10.37, 7.64, 13.22], [11.14, 5.09, 13.48], [9.32, 2.56, 14.52], [10.29, 0.05, 15.0], [9.36, 6.79, 15.55], [10.23, 4.35, 16.12], [8.42, 1.83, 16.82], [10.25, 8.59, 17.39], [11.17, 6.1, 18.0], [9.31, 3.61, 18.6], [10.25, 1.08, 19.27], [9.31, 7.87, 19.85], [10.23, 5.37, 20.45], [11.14, 2.86, 21.06], [9.35, 0.35, 21.76], [11.11, 7.16, 22.27], [9.3, 4.61, 22.89], [8.53, 1.54, 12.78]]}, "run_times": ["search for forms and paths on the learned potential PET-MAD, 14 runs (127 to 161 atoms): 2 to 855 s each on 8 vCPUs (AMD EPYC, Intel Xeon).", "search for forms and paths on the learned potential PET-MAD, 2 runs (159 to 161 atoms): 1,494 to 3,129 s each on 16 vCPUs (AMD EPYC, Intel Xeon).", "force constants on the learned potential PET-MAD, from which DFT's optimiser starts, 8 runs (160 to 161 atoms): 46 to 129 s each on 8 vCPUs (AMD EPYC, Intel Xeon).", "r²SCAN relaxations of forms, paths and saddles in the DFT code, 9 runs (160 to 161 atoms): 45 to 121 s each on one H100.", "r²SCAN single point, with a search for lower electronic states, in the DFT code, 14 runs (160 to 161 atoms): 55 to 82 s each on one H100.", "PBEsol stresses of the perfect crystal, for its lattice, in the DFT code (1 atoms): 5 s on 16 vCPUs (AMD EPYC).", "PBEsol single point, with a search for lower electronic states, in the DFT code, 4 runs (160 to 161 atoms): 32 to 35 s each on one H100.", "RPBE stresses of the perfect crystal, for its lattice, in the DFT code (1 atoms): 4 s on 16 vCPUs (AMD EPYC).", "RPBE single point, with a search for lower electronic states, in the DFT code, 4 runs (160 to 161 atoms): 31 to 56 s each on one H100.", "PBEsol single point, with a search for lower electronic states, in the DFT code, 2 runs (128 to 160 atoms): 219 to 1,259 s each on 16 vCPUs (AMD EPYC, Intel Xeon 6975P-C).", "RPBE single point, with a search for lower electronic states, in the DFT code, 2 runs (128 to 160 atoms): 174 to 1,003 s each on 16 vCPUs (AMD EPYC, Intel Xeon).", "r²SCAN relaxations of forms, paths and saddles in the DFT code, 5 runs (128 to 129 atoms): 167 to 775 s each on 16 vCPUs (AMD EPYC).", "r²SCAN single point, with a search for lower electronic states, in the DFT code, 3 runs (128 to 129 atoms): 37 to 40 s each on one H200.", "PBEsol single point, with a search for lower electronic states, in the DFT code, 3 runs (128 to 129 atoms): 29 to 32 s each on one H200.", "RPBE single point, with a search for lower electronic states, in the DFT code, 3 runs (128 to 129 atoms): 16 to 25 s each on one H200.", "r²SCAN relaxations of forms, paths and saddles in the DFT code, in which at least one calculation stopped for want of memory, 5 runs: 123 to 433 s each on 8 vCPUs (AMD EPYC).", "r²SCAN relaxations of forms, paths and saddles in the DFT code (129 atoms): 398 s on 32 vCPUs (AMD EPYC).", "r²SCAN single point, with a search for lower electronic states, in the DFT code (128 atoms): 310 s on 16 vCPUs (AMD EPYC)."]}